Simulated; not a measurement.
{"series": "Ordered monolayers: Ge–H* + R–C≡CH → Ge–CH=CHR*; Ge(100)-(2×1), with one H on each dimer atom; 3.13 molecules per nm²", "what_changes": "the tail", "about": "These values are gathered from the members' own records, and the series may have further members that aren't given here. A pair of members is compared in the methods that have both. The methods disagree on it if two put it in opposite orders, each by more than any stated margin, and it's otherwise too close to tell if one is within that margin. Signs are counted likewise. A percentage is null where the mean size is within the margin. Agreement between methods doesn't show that they're right.", "quantities": [{"quantity": "the energy of the equation, per molecule, in eV", "methods_and_checks": ["Plane-wave PAW DFT in VASP 6.6.1, at 0 K with no vibrations. rev-vdW-DF2 relaxed the structures, and r²SCAN+rVV10, optB88-vdW and BEEF-vdW are single points on those. These calculations missed our marks against measured monolayers, as their changes of work function are off by 69 to 87%, mostly too negative, and their energies are unchecked. A second, harder search of 55 random layers found a packing over 0.1 eV lower for 3 of them, by up to 0.3 eV (16%). It moved their changes of work function, which depend strongly on the packing, by about 0.14 eV (12%) on average, and by up to 1.6 eV."], "members": [{"member": "R = butyl", "rev-vdW-DF2": -2.15, "r²SCAN+rVV10": -2.27, "optB88-vdW": -2.29, "BEEF-vdW": -1.94}, {"member": "R = phenyl", "rev-vdW-DF2": -2.25, "r²SCAN+rVV10": -2.4, "optB88-vdW": -2.38, "BEEF-vdW": -2.01}, {"member": "R = octyl", "rev-vdW-DF2": -2.49, "r²SCAN+rVV10": -2.61, "optB88-vdW": -2.76, "BEEF-vdW": -2.19}, {"member": "R = 1H,1H,2H,2H-perfluorodecyl", "rev-vdW-DF2": -2.52, "r²SCAN+rVV10": -2.8, "optB88-vdW": -3.03, "BEEF-vdW": -2.61}, {"member": "R = dodecyl", "rev-vdW-DF2": -2.85, "r²SCAN+rVV10": -2.98, "optB88-vdW": -3.26, "BEEF-vdW": -2.43}, {"member": "R = octadecyl", "rev-vdW-DF2": -3.39, "r²SCAN+rVV10": -3.51, "optB88-vdW": -4.02, "BEEF-vdW": -2.83}], "agreement": {"margin": 0.1, "all methods": {"on_each_member's_sign": {"agree": 6, "disagree": 0}, "on_each_pair's_order": {"agree": 12, "disagree": 1, "too_close_to_tell": 2}}, "r²SCAN+rVV10 against rev-vdW-DF2": {"on_each_member's_sign": {"agree": 6, "disagree": 0}, "on_each_pair's_order": {"agree": 13, "disagree": 0, "too_close_to_tell": 2}, "mean_difference": -0.153, "mean_absolute_difference_as_percent_of_the_mean_size": 5.9, "mean_absolute_difference_in_changes_between_members_as_percent_of_their_mean_size": 11.2}, "optB88-vdW against rev-vdW-DF2": {"on_each_member's_sign": {"agree": 6, "disagree": 0}, "on_each_pair's_order": {"agree": 13, "disagree": 0, "too_close_to_tell": 2}, "mean_difference": -0.348, "mean_absolute_difference_as_percent_of_the_mean_size": 13.4, "mean_absolute_difference_in_changes_between_members_as_percent_of_their_mean_size": 46.7}, "BEEF-vdW against rev-vdW-DF2": {"on_each_member's_sign": {"agree": 6, "disagree": 0}, "on_each_pair's_order": {"agree": 12, "disagree": 1, "too_close_to_tell": 2}, "mean_difference": 0.273, "mean_absolute_difference_as_percent_of_the_mean_size": 11.6, "mean_absolute_difference_in_changes_between_members_as_percent_of_their_mean_size": 49.1}}}, {"quantity": "the change of work function, in eV", "methods_and_checks": ["Plane-wave PAW DFT in VASP 6.6.1, at 0 K with no vibrations. rev-vdW-DF2 relaxed the structures, and r²SCAN+rVV10, optB88-vdW and BEEF-vdW are single points on those. These calculations missed our marks against measured monolayers, as their changes of work function are off by 69 to 87%, mostly too negative, and their energies are unchecked. A second, harder search of 55 random layers found a packing over 0.1 eV lower for 3 of them, by up to 0.3 eV (16%). It moved their changes of work function, which depend strongly on the packing, by about 0.14 eV (12%) on average, and by up to 1.6 eV."], "members": [{"member": "R = butyl", "rev-vdW-DF2": -0.8, "r²SCAN+rVV10": -0.81, "optB88-vdW": -0.8, "BEEF-vdW": -0.81}, {"member": "R = phenyl", "rev-vdW-DF2": -0.78, "r²SCAN+rVV10": -0.79, "optB88-vdW": -0.79, "BEEF-vdW": -0.78}, {"member": "R = octyl", "rev-vdW-DF2": -0.77, "r²SCAN+rVV10": -0.78, "optB88-vdW": -0.78, "BEEF-vdW": -0.79}, {"member": "R = 1H,1H,2H,2H-perfluorodecyl", "rev-vdW-DF2": 0.85, "r²SCAN+rVV10": 0.85, "optB88-vdW": 0.85, "BEEF-vdW": 0.86}, {"member": "R = dodecyl", "rev-vdW-DF2": -0.78, "r²SCAN+rVV10": -0.78, "optB88-vdW": -0.78, "BEEF-vdW": -0.79}, {"member": "R = octadecyl", "rev-vdW-DF2": -0.77, "r²SCAN+rVV10": -0.78, "optB88-vdW": -0.77, "BEEF-vdW": -0.79}], "agreement": {"margin": 0.3, "all methods": {"on_each_member's_sign": {"agree": 6, "disagree": 0}, "on_each_pair's_order": {"agree": 5, "disagree": 0, "too_close_to_tell": 10}}, "r²SCAN+rVV10 against rev-vdW-DF2": {"on_each_member's_sign": {"agree": 6, "disagree": 0}, "on_each_pair's_order": {"agree": 5, "disagree": 0, "too_close_to_tell": 10}, "mean_difference": -0.00667, "mean_absolute_difference_as_percent_of_the_mean_size": 0.8, "mean_absolute_difference_in_changes_between_members_as_percent_of_their_mean_size": 1.0}, "optB88-vdW against rev-vdW-DF2": {"on_each_member's_sign": {"agree": 6, "disagree": 0}, "on_each_pair's_order": {"agree": 5, "disagree": 0, "too_close_to_tell": 10}, "mean_difference": -0.00333, "mean_absolute_difference_as_percent_of_the_mean_size": 0.4, "mean_absolute_difference_in_changes_between_members_as_percent_of_their_mean_size": 1.0}, "BEEF-vdW against rev-vdW-DF2": {"on_each_member's_sign": {"agree": 6, "disagree": 0}, "on_each_pair's_order": {"agree": 5, "disagree": 0, "too_close_to_tell": 10}, "mean_difference": -0.00833, "mean_absolute_difference_as_percent_of_the_mean_size": 1.5, "mean_absolute_difference_in_changes_between_members_as_percent_of_their_mean_size": 2.5}}}]}